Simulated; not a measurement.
{"formula": "FrKS", "space_group": "P4/nmm", "property": "effective masses", "method": {"name": "r²SCAN+rVV10 without spin–orbit coupling or phonons, as the bare bands' conductivity masses, averaged over each edge's carriers at 300 K", "program": "The DFT code and BoltzTraP2 26.3.1", "known_error": "In our tests against HSE06 with spin–orbit coupling, r²SCAN's mean masses were 8% off for the electrons of 12 semiconductors and 13% off for the holes of nine, which were mostly too light."}, "notes": ["A carrier's mass is the harmonic mean over directions.", "The distance to the next band is the least at one k-point, among the states within 0.1 eV of the edge.", "Spin–orbit coupling on its heavy atoms can change the masses markedly.", "Spin–orbit coupling splits a degenerate valence top, and can make the holes' density-of-states mass lighter.", "The remaining notes are on the crystal's structure and ground state.", "Nearly all the compounds of Fr from which the hull is built are copies of like elements' compounds, so a missing competing phase is likelier than usual.", "The gap in r²SCAN+rVV10 is typically 20 to 30% too narrow, by our tests."], "structure": {"origin_choice": 2, "cell": {"a": 5.11, "c": 8.271}, "sites": [["Fr", "2c", 0.25, 0.25, 0.3606], ["K", "2a", 0.75, 0.25, 0], ["S", "2c", 0.25, 0.25, 0.7806]], "relaxed_in": "r²SCAN+rVV10", "starting_structure": "a guess, made by putting other elements into another crystal's structure, with its cell estimated from like compounds, by learned potentials and a fit to DFT's volumes"}, "values": {"electron_mass_mₑ": 0.28, "electron_density_of_states_mass_mₑ": 0.27, "effective_density_of_conduction_states_at_300_K_per_cm3": 3.6e+18, "conduction_bottom_at": "Γ", "distance_to_the_next_conduction_band_eV": 0.49, "hole_mass_mₑ": 2.3, "hole_masses_by_direction_mₑ": {"in the ab plane": 2.0, "along c": 3.5}, "hole_density_of_states_mass_mₑ": 4.2, "effective_density_of_valence_states_at_300_K_per_cm3": 2.2e+20, "valence_top_at": "Γ", "distance_to_the_next_valence_band_eV": 0.0}, "ground_state": {"method": "r²SCAN+rVV10", "program": "dft", "energy_above_hull_meV_per_atom": 13, "magnetic_order": "none"}, "notes_on_the_results": {"notes": ["Two bands meet at the valence top, to within 5 meV.", "The remaining notes are on the crystal's structure and ground state.", "The crystal lies 13 meV per atom above another structure of this formula, one built by analogy in space group Pnma."]}, "run_times": {"this_property": ["r²SCAN+rVV10 single point with band energies, 2 runs (6 atoms, 75 k-points): 18 s (bands at 39 k-points) and 22 s (bands at 46 k-points) on 4 vCPUs (Intel Xeon).", "r²SCAN+rVV10 single point with band energies, 4 runs (6 atoms, 75 k-points): from 13 s (bands at 185 k-points) to 21 s (bands at 320 k-points) on 16 vCPUs (Intel Xeon), summing to 65 s.", "BoltzTraP2, band interpolation and Boltzmann transport (6 atoms, 7 bands, 438 irreducible k-points): 14 s on 4 vCPUs (AMD EPYC).", "Together these used 21 vCPU-minutes."]}}